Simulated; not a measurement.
{"formula": "CoSb2Se4", "space_group": "C2/m", "property": "Bader charges", "method": {"name": "r²SCAN+rVV10, with Bader's analysis of the density", "program": "our DFT code", "known_error": "In our tests on over 100 crystals, our DFT code's and VASP's mean charges of an element differed by 0.01 e in the median, and by about 0.3 e at most, in perchlorates, where our DFT code's match a calculation with all the electrons."}, "notes": ["Sites are numbered by element in the order of the structure's list, and are given only where an element's atoms differ by 0.05 e or more.", "A Bader charge is not an oxidation state: in a salt it's usually smaller, and in an alloy it also counts how the atoms share the space.", "Our own script averages the atoms' charges, and gives any maximum of the density on a bond between two like atoms of a non-metal or metalloid to those atoms.", "The values leave out spin–orbit coupling.", "The remaining notes are on the crystal's structure and ground state.", "Without a U, the gap in r²SCAN+rVV10 of a compound with moments on an open d shell can be several times too narrow.", "r²SCAN+rVV10 can choose the wrong magnetic order, or give one to a crystal that really has none."], "caution": "Some of these results are doubtful; see the notes after them.", "values": {"mean_charges_e": null}, "structure": {"cell": {"a": 12.669, "b": 3.943, "c": 15.395, "beta": 114.13}, "sites": [["Co", "2a", 0, 0, 0], ["Co", "2d", 0, 0.5, 0.5], ["Sb", "4i", 0.1467, 0, 0.3747], ["Sb", "4i", 0.223, 0, 0.8672], ["Se", "4i", 0.1494, 0, 0.1662], ["Se", "4i", 0.1489, 0, 0.547], ["Se", "4i", 0.3874, 0, 0.0403], ["Se", "4i", 0.4853, 0, 0.3283]], "relaxed_in": "r²SCAN+rVV10", "starting_structure": "a guess, made by putting other elements into another crystal's structure, and relaxing or resizing it with learned potentials"}, "ground_state": {"method": "r²SCAN+rVV10", "program": "our DFT code", "energy_above_hull_meV_per_atom": 59, "magnetic_order": "antiferromagnetic"}, "notes_on_the_results": {"notes": ["A run for this analysis departs from the ground state's: a moment differs by 0.86 μB. So one of the two isn't converged, or they are in different states. For that reason its figures, which follow, don't count as the crystal's values.", "Bader charges, in e, as each element's mean: Co +0.76, Sb +1.00 and Se −0.69.", "Where an element's atoms differ, their charges by site are: Co1 +0.68, Co2 +0.85, Se1 −0.64, Se2 −0.74, Se3 −0.67 and Se4 −0.70.", "The atoms' regions have mean volumes, in Å³, of: Co 12.3, Sb 24.0 and Se 28.8."]}, "run_times": {"this_property": ["Our DFT code, r²SCAN+rVV10 single point with Bader charges (28 atoms, 60 k-points, spin-polarised): 2.7 min on 16 vCPUs (AMD EPYC)."]}}